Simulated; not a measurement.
{"property": "hyperfine couplings of a paramagnetic defect, as ESR and ENDOR would see them", "host": "Hf₀.₅Zr₀.₅O₂ in hafnia's polar orthorhombic form, with Hf and Zr in alternate (001) planes", "formula": "HfZrO4", "defect": "Fe on a site of Hf", "symbol": "Fe_Hf", "charge": -2, "spin_S": "2", "method": "HSE06 in the plane-wave PAW program VASP 6.6.1 (a patched build), in a supercell at a fixed spin. The starting structure and the spin came from an earlier search over sites, shapes and spins, in r²SCAN and HSE06 in our DFT code.", "no_result": "Its calculation didn't finish. So it has no couplings here, which says nothing of the real defect's.", "run_times": ["an HSE06 relaxation and hyperfine couplings in VASP, with no result as it passed its time limit: 60,004 s on 16 vCPUs (Intel Xeon)."]}